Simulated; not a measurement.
{"series": "Diffusion of Cu in place of Si, with one Si vacancy, along grain boundaries of NiSi2 (fluorite)", "what_changes": "the boundary", "about": "These values are gathered from the members' own records, and the series may have further members that aren't given here. A pair of members is compared in the methods that have both. The methods disagree on it if two put it in opposite orders, each by more than any stated margin, and it's otherwise too close to tell if one is within that margin. Signs are counted likewise. A percentage is null where the mean size is within the margin. Agreement between methods doesn't show that they're right.", "quantities": [{"quantity": "migration barrier in the easiest direction, in eV", "methods_and_checks": ["r²SCAN forms and saddles in the DFT code, from a learned potential's search, with the other methods as single points on those structures, scaled to their own lattices. They're at 0 K, with one defect in a small periodic cell. Each migration barrier counts from the lowest state in its own cell, so a boundary that binds the mover can have a higher one than the crystal and still carry more. A migration barrier leaves out the cost of forming the defect. Antisites weren't sought beside a guest, while one of the host's own defects stands for any small group that was found with that atom less or more. Too few measurements could be compared to pass or fail our migration barriers in conducting compounds. The mean error of r²SCAN was 1.56 eV for 3 loosely measured activation energies of guests in films of TiN (205% of their size, with all of ours too high). Such measurements disagree widely, and a film may have open gaps between its grains. "], "members": [{"member": "Σ3 (111)[1-10] symmetric tilt boundary", "r²SCAN": 1.47, "PBEsol": 1.28, "RPBE": 1.26}, {"member": "Σ11 (113)[1-10] symmetric tilt boundary", "r²SCAN": 1.34, "RPBE": 1.12}, {"member": "Σ5 (310)[001] symmetric tilt boundary", "note": "At the boundary a lone Si vacancy's lowest form has antisites in r²SCAN. Those weren't sought systematically beside the guest, so the pair may be only metastable, and its values don't compare with that vacancy's.", "r²SCAN": 1.28, "PBEsol": 1.24, "RPBE": 1.12}, {"member": "Σ5 (210)[001] symmetric tilt boundary", "r²SCAN": 1.4, "PBEsol": 1.31, "RPBE": 1.14}]}, {"quantity": "segregation energy of the lowest state, in eV (negative where it's bound)", "methods_and_checks": ["r²SCAN forms and saddles in the DFT code, from a learned potential's search, with the other methods as single points on those structures, scaled to their own lattices. They're at 0 K, with one defect in a small periodic cell. Each migration barrier counts from the lowest state in its own cell, so a boundary that binds the mover can have a higher one than the crystal and still carry more. A migration barrier leaves out the cost of forming the defect. Antisites weren't sought beside a guest, while one of the host's own defects stands for any small group that was found with that atom less or more. Too few measurements could be compared to pass or fail our migration barriers in conducting compounds. The mean error of r²SCAN was 1.56 eV for 3 loosely measured activation energies of guests in films of TiN (205% of their size, with all of ours too high). Such measurements disagree widely, and a film may have open gaps between its grains. The perfect crystal's energy, from which a segregation energy counts, is corrected to a cell of 324 sites, by r²SCAN's change there, in every method. "], "members": [{"member": "Σ3 (111)[1-10] symmetric tilt boundary", "r²SCAN": 2.15, "PBEsol": 1.74, "RPBE": 1.32}, {"member": "Σ11 (113)[1-10] symmetric tilt boundary", "r²SCAN": 0.4, "RPBE": -0.09}, {"member": "Σ5 (310)[001] symmetric tilt boundary", "note": "At the boundary a lone Si vacancy's lowest form has antisites in r²SCAN. Those weren't sought systematically beside the guest, so the pair may be only metastable, and its values don't compare with that vacancy's."}, {"member": "Σ5 (210)[001] symmetric tilt boundary", "r²SCAN": 0.21, "PBEsol": 0.07, "RPBE": -0.1}]}, {"quantity": "migration barrier in the easiest direction less the perfect crystal's, in eV", "methods_and_checks": ["r²SCAN forms and saddles in the DFT code, from a learned potential's search, with the other methods as single points on those structures, scaled to their own lattices. They're at 0 K, with one defect in a small periodic cell. Each migration barrier counts from the lowest state in its own cell, so a boundary that binds the mover can have a higher one than the crystal and still carry more. A migration barrier leaves out the cost of forming the defect. Antisites weren't sought beside a guest, while one of the host's own defects stands for any small group that was found with that atom less or more. Too few measurements could be compared to pass or fail our migration barriers in conducting compounds. The mean error of r²SCAN was 1.56 eV for 3 loosely measured activation energies of guests in films of TiN (205% of their size, with all of ours too high). Such measurements disagree widely, and a film may have open gaps between its grains. "], "members": [{"member": "Σ3 (111)[1-10] symmetric tilt boundary", "r²SCAN": -0.17, "PBEsol": -0.29, "RPBE": -0.07}, {"member": "Σ11 (113)[1-10] symmetric tilt boundary", "r²SCAN": -0.3, "RPBE": -0.21}, {"member": "Σ5 (310)[001] symmetric tilt boundary", "note": "At the boundary a lone Si vacancy's lowest form has antisites in r²SCAN. Those weren't sought systematically beside the guest, so the pair may be only metastable, and its values don't compare with that vacancy's.", "r²SCAN": -0.37, "PBEsol": -0.33, "RPBE": -0.2}, {"member": "Σ5 (210)[001] symmetric tilt boundary", "r²SCAN": -0.24, "PBEsol": -0.26, "RPBE": -0.19}]}, {"quantity": "activation energy of that mover's dilute flux in the easiest direction less the perfect crystal's, in eV (with the segregation energy counted)", "methods_and_checks": ["r²SCAN forms and saddles in the DFT code, from a learned potential's search, with the other methods as single points on those structures, scaled to their own lattices. They're at 0 K, with one defect in a small periodic cell. Each migration barrier counts from the lowest state in its own cell, so a boundary that binds the mover can have a higher one than the crystal and still carry more. A migration barrier leaves out the cost of forming the defect. Antisites weren't sought beside a guest, while one of the host's own defects stands for any small group that was found with that atom less or more. Too few measurements could be compared to pass or fail our migration barriers in conducting compounds. The mean error of r²SCAN was 1.56 eV for 3 loosely measured activation energies of guests in films of TiN (205% of their size, with all of ours too high). Such measurements disagree widely, and a film may have open gaps between its grains. The perfect crystal's energy, from which a segregation energy counts, is corrected to a cell of 324 sites, by r²SCAN's change there, in every method. "], "members": [{"member": "Σ3 (111)[1-10] symmetric tilt boundary", "r²SCAN": 1.98, "PBEsol": 1.45, "RPBE": 1.25}, {"member": "Σ11 (113)[1-10] symmetric tilt boundary", "r²SCAN": 0.09, "PBEsol": -0.12, "RPBE": -0.3}, {"member": "Σ5 (310)[001] symmetric tilt boundary", "note": "At the boundary a lone Si vacancy's lowest form has antisites in r²SCAN. Those weren't sought systematically beside the guest, so the pair may be only metastable, and its values don't compare with that vacancy's."}, {"member": "Σ5 (210)[001] symmetric tilt boundary", "r²SCAN": -0.03, "PBEsol": -0.19, "RPBE": -0.28}]}]}